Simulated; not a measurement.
{"material": "Fm-3m Co₂MnAl(111) on I4/mmm La₂O₂Te(101)", "family": "metals on semiconductors and insulators", "design": {"substrate": "La2O2Te", "film": "Co2MnAl", "fit": 1}, "method": "One abrupt interface between two stoichiometric slabs in vacuum, at 0 K, with the film strained to the substrate. Indices are on the axes of each space group's standard setting. Each crystal was relaxed beforehand in r²SCAN+rVV10 in VASP. The learned potential PET-MAD ranked its faces and endings, and with D3 chose the arrangement, and but for magnetic metals and some other magnets set the film's thinning and inner displacements and each slab's far face, which DFT holds as they are. r²SCAN+rVV10 in our DFT code (PAW, 480 eV, dipole correction) relaxed up to 6 Å on each side of the interface, and the same atoms of each slab alone, for up to three pairs of endings. The values are those of the pair with the highest work of separation less the cost of its two cuts, which is the potential's less what the bare slabs gain in DFT. Band edges are those of the unstrained bulk crystals in HSE06, plus any spin–orbit shift from r²SCAN in VASP, lined up by the atoms' potentials in each slab's middle, and followed to the interface along any field there.", "check_against_measurements": {"summary": "The barriers were compared with published measurements on 249 pairs, whatever face was measured and with a pair's two barriers related by its measured gap, and were 0.45 eV off for electrons and 0.53 for holes (root mean square), with the largest misses on wide gaps. Their differences between two substrates under one metal beat predicting none, though for electrons only narrowly without the gaps of over 5 eV, but those between two metals on one substrate didn't: they were 0.44 eV off against 0.38, though 70% of those measured at 0.2 eV or more had the right sign. The works were compared with those of 62 pairs, mostly from liquid drops on ceramics or glass and then raised by 28% (the median by which the solid metals' calculated surface energies exceed their liquids' measured surface tensions), and were 0.76 J/m² too high on average, most of all on nitrides, SiC and diamond, and their differences were worse than predicting none (1.04 against 0.54 J/m²). The dipole is unchecked. Where two metals' barriers were calculated to differ by 0.65 eV or more, the measured difference was typically a third of that, so a ranking of metals is the calculation's, and may not hold in real contacts. The 25 electron barriers that were calculated at 0.6 eV or less, with 1.5 eV or more for holes, were 0.5 eV too low on average. About a fifth of the library was added after this comparison: most of its magnets, ordered alloys and semimetals, every crystal of over 24 atoms, and those with Pr, Nd or a noble gas. Eleven electron barriers with those metals, seven of them Cr's, were then 0.77 eV off, or 0.43 without Cr on BN, which was 2.2 eV too low. Three more were stopped unfinished.", "properties": {"electron barrier": {"bar": "missed, with an error in a change of substrate of 0.63 eV, against a bar of 0.40 and 1.31 for predicting no change", "least_change_taken_as_resolved": "0.65 eV"}, "hole barrier": {"bar": "missed, with an error in a change of substrate of 0.80 eV, against a bar of 0.40 and 1.71 for predicting no change", "least_change_taken_as_resolved": "0.8 eV"}}, "failed": {"a barrier's change between two metals on one substrate": "an error of 0.44 eV, against a bar of 0.40 and 0.38 for predicting no change", "work of separation": "an error in a change of 1.04 J/m², against a bar of 0.45 and 0.54 for predicting no change"}}, "known_limit": "Against measurements of liquid metals on crystals with a gap, this method's works of separation did worse than predicting no change. They are those of ideal, clean faces, and can be many times the measured ones, above all on diamond, SiC and nitrides. Our DFT code often warns that a k-mesh, which is shifted off Γ, lacks the crystal's symmetry. For 107 bulk crystals with that warning, the HSE06 gaps were within 0.1 eV of VASP's. Its effect on the slabs is untested.", "warnings": ["r²SCAN often makes a magnetic metal's moments too large, as it may Co₂MnAl's.", "Nothing tests how far the two crystals would react in time, or whether this interface could be grown. Other faces, endings or oxygen contents can give very different values."], "substrate": {"formula": "La2O2Te", "space_group": "I4/mmm", "lattice_lengths_A": [4.113, 4.113, 13.07], "face": "(101)", "cells_in_the_ending": 1, "outer_planes_before_relaxing": "La, O at 0.4 Å, Te at 1.3 Å, O at 2.3 Å", "on_the_relaxed_bare_face": "each element's outermost atom lies at a depth of 0.0 Å for La, 0.1 Å for O and 1.1 Å for Te", "hse06_gap_eV": 2.62, "r2scan_rvv10_gap_without_spin_orbit_coupling_eV": 2.46, "spin_orbit_coupling_included": true, "bare_ionisation_energy_eV": 2.99, "bare_electron_affinity_eV": 0.37}, "film": {"formula": "Co2MnAl", "space_group": "Fm-3m", "lattice_lengths_A": [5.646, 5.646, 5.646], "face": "(111)", "cells_in_the_ending": 1, "outer_planes_before_relaxing": "Co, Mn at 0.8 Å, Co at 1.6 Å, Al at 2.4 Å", "on_the_relaxed_bare_face": "each element's outermost atom lies at a depth of 0.0 Å for Co, 0.8 Å for Mn and 2.4 Å for Al", "note": "The lattice lengths are the unstrained crystal's, and the bare levels the strained film's.", "bare_work_function_eV": 4.27}, "fit": "4 cells of Co₂MnAl(111) on 2 of La₂O₂Te(101), with [10-1] along [010], in 56.4 Å² and 114 atoms; the film is strained by +3.0% and −0.9% in the plane and −1.2% along its normal", "values": {"electron_barrier_eV": 1.27, "hole_barrier_eV": 1.34, "work_of_separation_J_per_m2": 1.49, "shortest_distance_across_A": 1.91, "interface_dipole_eV": 2.63}, "standard_errors": {}, "definitions": {"electron_barrier_eV": "The substrate's conduction edge less the Fermi level.", "hole_barrier_eV": "The Fermi level less the substrate's valence edge.", "work_of_separation_J_per_m2": "The energy to part the interface into two relaxed slabs, with the film still strained.", "shortest_distance_across_A": "The shortest distance between an atom of the substrate and one of the film.", "interface_dipole_eV": "How far joining raises the film's levels against the substrate's, from where a common vacuum level puts them."}, "search": ["the learned potential PET-MAD, with D3's dispersion, relaxed 48 placings of 3 pairs of endings, and has a work of separation of 1.36 J/m² for this one", "La₂O₂Te ends, before relaxing and in one cell of its face, in La, O at 0.4 Å, Te at 1.3 Å, O at 2.3 Å", "Co₂MnAl ends, before relaxing and in one cell of its face, in Co, Mn at 0.8 Å, Co at 1.6 Å, Al at 2.4 Å", "the potential has no spin, and was given Ni in place of Co and Cr in place of Mn", "in the search, magnetic Co₂MnAl kept its bulk's structure throughout"], "other_endings": ["in the same DFT with Co₂MnAl ending in Al, Co at 0.8 Å, Mn at 1.6 Å, Co at 2.4 Å, which ranks 0.21 J/m² behind: electron barrier 1.33 eV, hole barrier 1.29 eV, dipole +2.69 eV and work of separation 1.38 J/m², with a bare work function of 4.38 eV for Co₂MnAl and Al–O nearest across (its joined cell's furthest atom, of Al, moved 0.94 Å)", "in the same DFT with Co₂MnAl ending in Mn, Co at 0.8 Å, Al at 1.6 Å, Co at 2.4 Å, which ranks 0.45 J/m² behind: electron barrier 1.35 eV, hole barrier 1.27 eV, dipole +2.18 eV and work of separation 1.37 J/m², with a bare work function of 3.90 eV for Co₂MnAl and Mn–O nearest across (its joined cell's furthest atom, of Mn, moved 0.79 Å)"], "bonding": "shortest distance across 1.91 Å (Co–O, the film's atom first); contacts within 1.17 times their covalent radii and 0.7 Å of both atoms' shortest: Co–O 3.5 per nm² at 1.91 Å, Co–Te 3.5 per nm² at 2.76 Å, Co–La 7.1 per nm² at 3.09–3.29 Å, Mn–La 3.5 per nm² at 3.13 Å", "magnetism": ["bulk Co₂MnAl is ferromagnetic, with 0.8 µB on Co and 2.9 µB on Mn and 4.1 µB for each formula unit, which came lowest from 10 collinear starts in VASP's r²SCAN before it was relaxed, by 54 meV for each magnetic atom; longer and non-collinear orders weren't tried, and the real crystal's may differ", "in our DFT code's spheres, which differ from VASP's, its magnetic atoms nearest the interface have 1.7 µB on Co and 3.3 µB on Mn, against 1.9 µB on Co and 3.2 µB on Mn at the bare face; inside the slab they have 2.9 µB on Mn and 0.9 µB on Co", "with spins started as in the bulk, the joined cell has 80.2 µB, and its parts 82.1"], "moments_of_the_structures_atoms_bohr_magnetons": [0.0, 0.0, 0.0, 0.0, 0.0, 0.0, 0.0, 0.0, 0.0, 0.0, 0.0, 0.0, 0.0, 0.0, 0.0, 0.0, 0.0, 0.0, 0.0, 0.0, 0.0, -0.0, 0.01, 0.06, -0.02, 0.0, 0.0, 0.0, 0.0, 0.0, 0.0, 0.0, 0.0, 0.0, 0.0, 0.0, 0.0, 0.0, 0.0, 0.0, 0.0, 0.0, 0.0, 0.0, 0.0, 0.0, -0.0, 0.01, 0.06, -0.02, -0.09, 1.27, 3.11, 1.14, -0.1, 0.85, 2.86, 0.92, -0.09, 0.89, 2.97, 1.13, -0.1, 1.39, 3.08, 1.7, -0.09, 1.27, 3.11, 1.13, -0.1, 0.85, 2.86, 0.92, -0.1, 0.86, 2.95, 1.1, -0.1, 1.39, 3.34, 1.72, -0.09, 1.27, 3.11, 1.14, -0.1, 0.85, 2.86, 0.92, -0.09, 0.89, 2.97, 1.13, -0.1, 1.39, 3.08, 1.7, -0.09, 1.27, 3.11, 1.13, -0.1, 0.85, 2.86, 0.92, -0.1, 0.86, 2.95, 1.1, -0.1, 1.39, 3.34, 1.72], "structure": {"cell_A": [[4.113, 0.0, 0.0], [0.0, 13.702, 0.0], [0.0, 0.0, 44.8]], "symbols": "La O Te O La La O Te O La La O Te O La La O Te O La La O Te O La La O Te O La La O Te O La La O Te O La La O Te O La La O Te O La Al Co Mn Co Al Co Mn Co Al Co Mn Co Al Co Mn Co Al Co Mn Co Al Co Mn Co Al Co Mn Co Al Co Mn Co Al Co Mn Co Al Co Mn Co Al Co Mn Co Al Co Mn Co Al Co Mn Co Al Co Mn Co Al Co Mn Co Al Co Mn Co", "substrate_atoms": 50, "positions_from_the_learned_potential_A": [[4.11, 0.4, 6.56], [2.06, 1.4, 6.7], [0.0, 4.81, 7.62], [0.0, 1.13, 8.66], [2.06, 2.3, 8.91], [2.06, 6.24, 10.3], [2.06, 0.58, 10.6], [0.0, 3.7, 11.57], [2.06, 6.82, 12.55], [2.06, 1.11, 12.91], [2.06, 5.06, 14.15], [0.0, 6.2, 14.51], [0.0, 2.47, 15.49], [2.06, 5.59, 16.47], [0.0, 6.73, 16.83], [2.06, 3.83, 18.08], [0.0, 4.97, 18.44], [0.0, 1.23, 19.42], [2.16, 4.42, 20.37], [0.08, 5.56, 20.67], [2.3, 2.64, 22.02], [0.22, 3.79, 22.19], [0.1, 0.38, 23.64], [2.48, 3.46, 24.28], [0.48, 4.58, 24.37], [2.06, 7.26, 6.56], [4.11, 8.26, 6.7], [2.06, 11.66, 7.62], [2.06, 7.98, 8.66], [0.0, 9.15, 8.91], [4.11, 13.09, 10.3], [4.11, 7.43, 10.6], [2.06, 10.55, 11.57], [0.0, 13.67, 12.55], [0.0, 7.96, 12.91], [4.11, 11.91, 14.15], [2.06, 13.05, 14.51], [2.06, 9.32, 15.49], [0.0, 12.44, 16.47], [2.06, 13.58, 16.83], [4.11, 10.68, 18.08], [2.06, 11.82, 18.44], [2.06, 8.09, 19.42], [4.01, 11.27, 20.37], [1.97, 12.41, 20.67], [3.87, 9.49, 22.02], [1.84, 10.64, 22.19], [1.97, 7.23, 23.65], [3.69, 10.31, 24.29], [1.58, 11.43, 24.37], [3.08, 10.25, 38.24], [1.03, 11.4, 37.43], [1.03, 9.11, 36.63], [3.08, 10.25, 35.82], [1.03, 11.4, 35.02], [1.03, 9.11, 34.21], [3.08, 10.25, 33.41], [1.03, 11.4, 32.6], [1.03, 9.11, 31.79], [3.08, 10.25, 30.99], [1.03, 11.4, 30.18], [1.03, 9.11, 29.38], [3.08, 10.25, 28.57], [1.03, 11.4, 27.77], [1.03, 9.11, 26.96], [3.08, 10.25, 26.16], [1.03, 13.68, 38.24], [3.08, 1.12, 37.43], [3.08, 12.54, 36.63], [1.03, 13.68, 35.82], [3.08, 1.12, 35.02], [3.08, 12.54, 34.21], [1.03, 13.68, 33.41], [3.08, 1.12, 32.6], [3.08, 12.54, 31.79], [1.03, 13.68, 30.99], [3.08, 1.12, 30.18], [3.08, 12.54, 29.38], [1.03, 13.68, 28.57], [3.08, 1.12, 27.77], [3.08, 12.54, 26.96], [1.03, 13.68, 26.16], [3.08, 3.4, 38.24], [1.03, 4.55, 37.43], [1.03, 2.26, 36.63], [3.08, 3.4, 35.82], [1.03, 4.55, 35.02], [1.03, 2.26, 34.21], [3.08, 3.4, 33.41], [1.03, 4.55, 32.6], [1.03, 2.26, 31.79], [3.08, 3.4, 30.99], [1.03, 4.55, 30.18], [1.03, 2.26, 29.38], [3.08, 3.4, 28.57], [1.03, 4.55, 27.77], [1.03, 2.26, 26.96], [3.08, 3.4, 26.16], [1.03, 6.83, 38.24], [3.08, 7.97, 37.43], [3.08, 5.69, 36.63], [1.03, 6.83, 35.82], [3.08, 7.97, 35.02], [3.08, 5.69, 34.21], [1.03, 6.83, 33.41], [3.08, 7.97, 32.6], [3.08, 5.69, 31.79], [1.03, 6.83, 30.99], [3.08, 7.97, 30.18], [3.08, 5.69, 29.38], [1.03, 6.83, 28.57], [3.08, 7.97, 27.77], [3.08, 5.69, 26.96], [1.03, 6.83, 26.16]], "relaxed_positions_A": [[4.11, 0.4, 6.56], [2.06, 1.4, 6.7], [0.0, 4.81, 7.62], [0.0, 1.13, 8.66], [2.06, 2.3, 8.91], [2.06, 6.24, 10.3], [2.06, 0.58, 10.6], [0.0, 3.7, 11.57], [2.06, 6.82, 12.55], [2.06, 1.11, 12.91], [2.06, 5.06, 14.15], [0.0, 6.2, 14.51], [0.0, 2.47, 15.49], [2.06, 5.59, 16.47], [0.0, 6.73, 16.83], [2.06, 3.83, 18.08], [0.0, 4.97, 18.44], [0.0, 1.23, 19.42], [2.13, 4.38, 20.39], [0.07, 5.52, 20.72], [2.22, 2.62, 22.06], [0.16, 3.75, 22.27], [-0.01, 0.18, 23.48], [2.34, 3.37, 24.35], [0.33, 4.55, 24.49], [2.06, 7.26, 6.56], [4.11, 8.26, 6.7], [2.06, 11.66, 7.62], [2.06, 7.98, 8.66], [0.0, 9.15, 8.91], [4.11, 13.09, 10.3], [4.11, 7.43, 10.6], [2.06, 10.55, 11.57], [0.0, 13.67, 12.55], [0.0, 7.96, 12.91], [4.11, 11.91, 14.15], [2.06, 13.05, 14.51], [2.06, 9.32, 15.49], [0.0, 12.44, 16.47], [2.06, 13.58, 16.83], [4.11, 10.68, 18.08], [2.06, 11.82, 18.44], [2.06, 8.09, 19.42], [4.04, 11.23, 20.39], [1.98, 12.37, 20.72], [3.95, 9.47, 22.06], [1.9, 10.6, 22.27], [2.07, 7.03, 23.48], [3.83, 10.22, 24.35], [1.73, 11.4, 24.49], [3.08, 10.41, 38.36], [1.03, 11.56, 37.55], [1.03, 9.27, 36.75], [3.08, 10.41, 35.94], [1.03, 11.56, 35.14], [1.03, 9.27, 34.33], [3.08, 10.41, 33.53], [1.03, 11.56, 32.72], [1.03, 9.27, 31.91], [3.08, 10.4, 31.09], [1.02, 11.53, 30.25], [1.07, 9.22, 29.51], [3.13, 10.37, 28.68], [1.03, 11.47, 27.71], [1.28, 9.19, 27.2], [3.43, 10.03, 26.21], [1.03, 13.84, 38.36], [3.08, 1.28, 37.55], [3.08, 12.7, 36.75], [1.03, 13.84, 35.94], [3.08, 1.28, 35.14], [3.08, 12.7, 34.33], [1.03, 13.84, 33.53], [3.08, 1.28, 32.72], [3.08, 12.7, 31.91], [1.01, 13.82, 31.08], [3.05, 1.24, 30.27], [3.04, 12.66, 29.46], [0.94, 13.76, 28.61], [2.91, 1.23, 27.72], [3.07, 12.61, 27.04], [0.88, 13.91, 26.09], [3.08, 3.56, 38.36], [1.03, 4.7, 37.55], [1.03, 2.42, 36.75], [3.08, 3.56, 35.94], [1.03, 4.7, 35.14], [1.03, 2.42, 34.33], [3.08, 3.56, 33.53], [1.03, 4.7, 32.72], [1.03, 2.42, 31.91], [3.09, 3.55, 31.09], [1.04, 4.68, 30.25], [0.99, 2.36, 29.51], [3.04, 3.52, 28.68], [1.03, 4.62, 27.71], [0.78, 2.34, 27.2], [2.74, 3.18, 26.21], [1.03, 6.99, 38.36], [3.08, 8.13, 37.55], [3.08, 5.85, 36.75], [1.03, 6.99, 35.94], [3.08, 8.13, 35.14], [3.08, 5.85, 34.33], [1.03, 6.99, 33.53], [3.08, 8.13, 32.72], [3.08, 5.85, 31.91], [1.05, 6.97, 31.08], [3.12, 8.09, 30.27], [3.13, 5.81, 29.46], [1.11, 6.91, 28.61], [3.26, 8.08, 27.72], [3.1, 5.76, 27.04], [1.18, 7.06, 26.09]], "largest_force_eV_per_A": 0.072}, "run_times": ["structure search with the learned potential PET-MAD and D3 (114 atoms): 133 s on 16 vCPUs (Intel Xeon).", "r²SCAN+rVV10 potentials and edges of a bulk crystal in our DFT code (5 atoms): 6 s on 16 vCPUs (AMD EPYC).", "HSE06 band edges of a bulk crystal in our DFT code (5 atoms): 17 s on 16 vCPUs (Intel Xeon).", "r²SCAN+rVV10 relaxation of a slab in our DFT code, 9 runs (50 to 114 atoms): 69 to 4,063 s each on 16 vCPUs (AMD EPYC, Intel Xeon).", "r²SCAN+rVV10 single point of a slab in our DFT code, 3 runs (114 atoms): 327 to 423 s each on 60 vCPUs (AMD EPYC, Intel Xeon).", "r²SCAN+rVV10 single point of a slab in our DFT code, 4 runs (50 to 64 atoms): 36 to 131 s each on 16 vCPUs (AMD EPYC)."]}